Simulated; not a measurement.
{"formula": "Fr2AgAlF6", "space_group": "Fm-3m", "property": "electric field gradients and quadrupole couplings", "method": {"name": "r²SCAN", "program": "dft", "known_error": "In our tests on 74 crystals, 83 quadrupole couplings of various elements lay typically 10% from the measured ones, and within 25% four times in five, though small ones can be far off."}, "notes": ["The gradients are for atoms at rest. Vzz is the tensor's principal value of largest size.", "The values leave out spin–orbit coupling.", "The remaining notes are on the crystal's structure and ground state.", "Nearly all the compounds of Fr from which the hull is built are copies of like elements' compounds, so a missing competing phase is likelier than usual.", "r²SCAN puts Cu's and Ag's filled d levels too high, so such a compound's gap is typically 1 to 2 eV too narrow, and can close."], "values": {"sites": {"Fr": {"Vzz_1e21_V_per_m2": 0.0}, "Ag": {"Vzz_1e21_V_per_m2": 0.0}, "Al": {"Vzz_1e21_V_per_m2": 0.0}, "F": {"Vzz_1e21_V_per_m2": 8.59, "asymmetry": 0.0, "Vzz_axis": "along ⟨100⟩ (towards a neighbouring Al)"}}}, "structure": {"cell": {"a": 8.813}, "sites": [["Fr", "8c", 0.25, 0.25, 0.25], ["Ag", "4a", 0, 0, 0], ["Al", "4b", 0.5, 0.5, 0.5], ["F", "24e", 0.2918, 0, 0]], "relaxed_in": "r²SCAN", "starting_structure": "a guess, made by putting other elements into another crystal's structure, with its cell estimated from like compounds, by learned potentials and a fit to DFT's volumes"}, "ground_state": {"method": "r²SCAN", "program": "dft", "energy_above_hull_meV_per_atom": 0, "magnetic_order": "none"}, "notes_on_the_results": {"notes": ["Among the atoms of F, Vzz lies along 3 different directions.", "By Löwdin's projections, F's p orbital along the axis of Vzz holds 1.85 electrons, and the two across it 1.95 each on average. These counts move charge from anions to cations, so they compare only between sites with like neighbours, and to about 0.03 electron. In our tests an imbalance of under 0.2 electron followed the gradient poorly."]}, "run_times": {"this_property": ["r²SCAN single point with electric field gradients (10 atoms, 6×6×6 k-mesh): 9 s on 4 vCPUs (Intel Xeon).", "r²SCAN single point (10 atoms, 6×6×6 k-mesh): 13 s on 4 vCPUs (Intel Xeon).", "Together these used 88 vCPU-seconds."]}}